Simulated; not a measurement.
{"formula": "LaBeGe2", "space_group": "Cmcm", "property": "Bader charges", "method": {"name": "r²SCAN, with Bader's analysis of the density", "program": "our DFT code", "known_error": "In our tests on over 100 crystals, our DFT code's and VASP's mean charges of an element differed by 0.01 e in the median, and by about 0.3 e at most, in perchlorates, where our DFT code's match a calculation with all the electrons."}, "notes": ["Sites are numbered by element in the order of the structure's list, and are given only where an element's atoms differ by 0.05 e or more.", "A Bader charge is not an oxidation state: in a salt it's usually smaller, and in an alloy it also counts how the atoms share the space.", "Our own script averages the atoms' charges, and gives any maximum of the density on a bond between two like atoms of a non-metal or metalloid to those atoms.", "Electrons between the atoms, as in an electride, count as an atom's unless the density has a maximum there."], "structure": {"cell": {"a": 4.417, "b": 16.361, "c": 4.3}, "sites": [["La", "4c", 0, 0.1066, 0.25], ["Be", "4c", 0, 0.3187, 0.25], ["Ge", "4c", 0, 0.4598, 0.25], ["Ge", "4c", 0, 0.7503, 0.25]], "relaxed_in": "r²SCAN", "starting_structure": "a guess, made by putting other elements into another crystal's structure, and relaxing or resizing it with learned potentials"}, "values": {"mean_charges_e": {"La": 1.49, "Be": 1.32, "Ge": -1.4}, "charges_of_unlike_sites_e": {"Ge1": -1.25, "Ge2": -1.56}, "mean_basin_volumes_Å3": {"La": 22.1, "Be": 3.9, "Ge": 25.8}}, "ground_state": {"method": "r²SCAN", "program": "our DFT code", "energy_above_hull_meV_per_atom": 18, "magnetic_order": "none"}, "run_times": {"this_property": ["Our DFT code, r²SCAN single point with Bader charges (8 atoms, 576 k-points): 60 s on 4 vCPUs (Intel Xeon)."]}}